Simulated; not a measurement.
{"series": "Selective deposition: HfCl₄ [hafnium tetrachloride] on a layer of each inhibitor on β-Si₃N₄(0001) with 6.0 OH and 6.0 NH per nm²", "what_changes": "the inhibitor", "about": "These values are gathered from the members' own records, and the series may have further members that aren't given here. A pair of members is compared in the methods that have both. The methods disagree on it if two put it in opposite orders, each by more than any stated margin, and it's otherwise too close to tell if one is within that margin. Signs are counted likewise. A percentage is null where the mean size is within the margin. Agreement between methods doesn't show that they're right.", "quantities": [{"quantity": "the whole precursor's adsorption energy on the full layer, in eV", "methods_and_checks": ["Plane-wave PAW DFT on slabs in the DFT code. Learned potentials proposed the structures, r²SCAN+rVV10 converged them, and any other method is a single point on those. Energies have no zero-point terms. Each member has the fastest of its searched reactions, by transition-state theory at 250 °C and 10 Pa, so the sort can change along the series. A product can fall back until its by-product leaves, or until a further step uses it up, which is assumed to take a second. An H atom that splits off an arriving molecule on a metal is assumed not to return. The layer is one packing in a small periodic cell, on an ideal slab, and a missing molecule repeats in every cell. A real layer has a range of gaps, and boundaries and dirt, and can spread aside to make room. A co-reactant can also change it, as by hydrolysing a silane's remaining ligands. So these numbers don't say whether a real film grows. No barrier in a layer has been checked against a measurement. Forty cases on layers were searched again, from another seed and with twice the effort. In r²SCAN+rVV10, 76 bound states moved by 0.06 eV on average (5% of the binding), and three were lower by 0.2 to 0.9 eV. 126 reactions' tops moved by 0.15 eV (13% of their mean distance from the gas's level): 12 were lower by 0.2 to 1.3 eV, and 14 higher by 0.2 to 1.0. So the fastest rate at 250 °C moved over a hundredfold on 17 of 75 faces. Both searches share their potentials and their rules for sites, and can miss the same path. These are calculated steps on ideal slabs, and no forecast of whether or where a film grows, even where the methods agree. A rule that we built on such steps called 22 of 50 published cases of selective deposition rightly (44%), where always saying “no selectivity” gets 25."], "members": [{"member": "SiMe₂(NMe₂)₂ [bis(dimethylamino)dimethylsilane]", "r²SCAN+rVV10": -0.83, "rev-vdW-DF2": -0.68, "optB88-vdW": -0.87, "HSE06-D3(BJ)": -0.88, "ωB97M-V": -0.96}, {"member": "SiMe₃(NMe₂) [(dimethylamino)trimethylsilane]", "r²SCAN+rVV10": -0.35, "rev-vdW-DF2": -0.25, "optB88-vdW": -0.44, "HSE06-D3(BJ)": -0.45, "ωB97M-V": -0.4}], "agreement": {"margin": 0.1, "all methods": {"on_each_member's_sign": {"agree": 2, "disagree": 0}, "on_each_pair's_order": {"agree": 1, "disagree": 0}}, "rev-vdW-DF2 against r²SCAN+rVV10": {"on_each_member's_sign": {"agree": 2, "disagree": 0}, "on_each_pair's_order": {"agree": 1, "disagree": 0}, "mean_difference": 0.125, "mean_absolute_difference_as_percent_of_the_mean_size": 21.2, "mean_absolute_difference_in_changes_between_members_as_percent_of_their_mean_size": 10.4}, "optB88-vdW against r²SCAN+rVV10": {"on_each_member's_sign": {"agree": 2, "disagree": 0}, "on_each_pair's_order": {"agree": 1, "disagree": 0}, "mean_difference": -0.065, "mean_absolute_difference_as_percent_of_the_mean_size": 11.0, "mean_absolute_difference_in_changes_between_members_as_percent_of_their_mean_size": 10.4}, "HSE06-D3(BJ) against r²SCAN+rVV10": {"on_each_member's_sign": {"agree": 2, "disagree": 0}, "on_each_pair's_order": {"agree": 1, "disagree": 0}, "mean_difference": -0.075, "mean_absolute_difference_as_percent_of_the_mean_size": 12.7, "mean_absolute_difference_in_changes_between_members_as_percent_of_their_mean_size": 10.4}, "ωB97M-V against r²SCAN+rVV10": {"on_each_member's_sign": {"agree": 2, "disagree": 0}, "on_each_pair's_order": {"agree": 1, "disagree": 0}, "mean_difference": -0.09, "mean_absolute_difference_as_percent_of_the_mean_size": 15.3, "mean_absolute_difference_in_changes_between_members_as_percent_of_their_mean_size": 16.7}}}, {"quantity": "the energy of the fastest reaction's top on the full layer, from the reactants, in eV", "methods_and_checks": ["Plane-wave PAW DFT on slabs in the DFT code. Learned potentials proposed the structures, r²SCAN+rVV10 converged them, and any other method is a single point on those. Energies have no zero-point terms. Each member has the fastest of its searched reactions, by transition-state theory at 250 °C and 10 Pa, so the sort can change along the series. A product can fall back until its by-product leaves, or until a further step uses it up, which is assumed to take a second. An H atom that splits off an arriving molecule on a metal is assumed not to return. The layer is one packing in a small periodic cell, on an ideal slab, and a missing molecule repeats in every cell. A real layer has a range of gaps, and boundaries and dirt, and can spread aside to make room. A co-reactant can also change it, as by hydrolysing a silane's remaining ligands. So these numbers don't say whether a real film grows. No barrier in a layer has been checked against a measurement. Forty cases on layers were searched again, from another seed and with twice the effort. In r²SCAN+rVV10, 76 bound states moved by 0.06 eV on average (5% of the binding), and three were lower by 0.2 to 0.9 eV. 126 reactions' tops moved by 0.15 eV (13% of their mean distance from the gas's level): 12 were lower by 0.2 to 1.3 eV, and 14 higher by 0.2 to 1.0. So the fastest rate at 250 °C moved over a hundredfold on 17 of 75 faces. Both searches share their potentials and their rules for sites, and can miss the same path. These are calculated steps on ideal slabs, and no forecast of whether or where a film grows, even where the methods agree. A rule that we built on such steps called 22 of 50 published cases of selective deposition rightly (44%), where always saying “no selectivity” gets 25."], "members": [{"member": "SiMe₂(NMe₂)₂ [bis(dimethylamino)dimethylsilane]", "note": "O–H* + HfCl₄ → O–HfCl₃* + HCl.", "r²SCAN+rVV10": 0.56, "rev-vdW-DF2": 0.81, "optB88-vdW": 0.58, "HSE06-D3(BJ)": 0.5, "ωB97M-V": 0.39}, {"member": "SiMe₃(NMe₂) [(dimethylamino)trimethylsilane]", "note": "O–H* + HfCl₄ → O–HfCl₃* + HCl. Its top is a constrained structure, and no saddle.", "r²SCAN+rVV10": 0.81, "rev-vdW-DF2": 1.09, "optB88-vdW": 0.84, "HSE06-D3(BJ)": 0.77, "ωB97M-V": 0.73}], "agreement": {"margin": 0.1, "all methods": {"on_each_member's_sign": {"agree": 2, "disagree": 0}, "on_each_pair's_order": {"agree": 1, "disagree": 0}}, "rev-vdW-DF2 against r²SCAN+rVV10": {"on_each_member's_sign": {"agree": 2, "disagree": 0}, "on_each_pair's_order": {"agree": 1, "disagree": 0}, "mean_difference": 0.265, "mean_absolute_difference_as_percent_of_the_mean_size": 38.7, "mean_absolute_difference_in_changes_between_members_as_percent_of_their_mean_size": 12.0}, "optB88-vdW against r²SCAN+rVV10": {"on_each_member's_sign": {"agree": 2, "disagree": 0}, "on_each_pair's_order": {"agree": 1, "disagree": 0}, "mean_difference": 0.025, "mean_absolute_difference_as_percent_of_the_mean_size": 3.6, "mean_absolute_difference_in_changes_between_members_as_percent_of_their_mean_size": 4.0}, "HSE06-D3(BJ) against r²SCAN+rVV10": {"on_each_member's_sign": {"agree": 2, "disagree": 0}, "on_each_pair's_order": {"agree": 1, "disagree": 0}, "mean_difference": -0.05, "mean_absolute_difference_as_percent_of_the_mean_size": 7.3, "mean_absolute_difference_in_changes_between_members_as_percent_of_their_mean_size": 8.0}, "ωB97M-V against r²SCAN+rVV10": {"on_each_member's_sign": {"agree": 2, "disagree": 0}, "on_each_pair's_order": {"agree": 1, "disagree": 0}, "mean_difference": -0.125, "mean_absolute_difference_as_percent_of_the_mean_size": 18.2, "mean_absolute_difference_in_changes_between_members_as_percent_of_their_mean_size": 36.0}}}, {"quantity": "the whole precursor's adsorption energy on the layer with one molecule missing, in eV", "methods_and_checks": ["Plane-wave PAW DFT on slabs in the DFT code. Learned potentials proposed the structures, r²SCAN+rVV10 converged them, and any other method is a single point on those. Energies have no zero-point terms. Each member has the fastest of its searched reactions, by transition-state theory at 250 °C and 10 Pa, so the sort can change along the series. A product can fall back until its by-product leaves, or until a further step uses it up, which is assumed to take a second. An H atom that splits off an arriving molecule on a metal is assumed not to return. The layer is one packing in a small periodic cell, on an ideal slab, and a missing molecule repeats in every cell. A real layer has a range of gaps, and boundaries and dirt, and can spread aside to make room. A co-reactant can also change it, as by hydrolysing a silane's remaining ligands. So these numbers don't say whether a real film grows. No barrier in a layer has been checked against a measurement. Forty cases on layers were searched again, from another seed and with twice the effort. In r²SCAN+rVV10, 76 bound states moved by 0.06 eV on average (5% of the binding), and three were lower by 0.2 to 0.9 eV. 126 reactions' tops moved by 0.15 eV (13% of their mean distance from the gas's level): 12 were lower by 0.2 to 1.3 eV, and 14 higher by 0.2 to 1.0. So the fastest rate at 250 °C moved over a hundredfold on 17 of 75 faces. Both searches share their potentials and their rules for sites, and can miss the same path. These are calculated steps on ideal slabs, and no forecast of whether or where a film grows, even where the methods agree. A rule that we built on such steps called 22 of 50 published cases of selective deposition rightly (44%), where always saying “no selectivity” gets 25."], "members": [{"member": "SiMe₂(NMe₂)₂ [bis(dimethylamino)dimethylsilane]", "r²SCAN+rVV10": -1.76, "rev-vdW-DF2": -1.55, "optB88-vdW": -1.86, "HSE06-D3(BJ)": -1.93, "ωB97M-V": -1.89}, {"member": "SiMe₃(NMe₂) [(dimethylamino)trimethylsilane]", "r²SCAN+rVV10": -1.82, "rev-vdW-DF2": -1.59, "optB88-vdW": -1.9, "HSE06-D3(BJ)": -2.0, "ωB97M-V": -1.93}], "agreement": {"margin": 0.1, "all methods": {"on_each_member's_sign": {"agree": 2, "disagree": 0}, "on_each_pair's_order": {"agree": 0, "disagree": 0, "too_close_to_tell": 1}}, "rev-vdW-DF2 against r²SCAN+rVV10": {"on_each_member's_sign": {"agree": 2, "disagree": 0}, "on_each_pair's_order": {"agree": 0, "disagree": 0, "too_close_to_tell": 1}, "mean_difference": 0.22, "mean_absolute_difference_as_percent_of_the_mean_size": 12.3, "mean_absolute_difference_in_changes_between_members_as_percent_of_their_mean_size": null}, "optB88-vdW against r²SCAN+rVV10": {"on_each_member's_sign": {"agree": 2, "disagree": 0}, "on_each_pair's_order": {"agree": 0, "disagree": 0, "too_close_to_tell": 1}, "mean_difference": -0.09, "mean_absolute_difference_as_percent_of_the_mean_size": 5.0, "mean_absolute_difference_in_changes_between_members_as_percent_of_their_mean_size": null}, "HSE06-D3(BJ) against r²SCAN+rVV10": {"on_each_member's_sign": {"agree": 2, "disagree": 0}, "on_each_pair's_order": {"agree": 0, "disagree": 0, "too_close_to_tell": 1}, "mean_difference": -0.175, "mean_absolute_difference_as_percent_of_the_mean_size": 9.8, "mean_absolute_difference_in_changes_between_members_as_percent_of_their_mean_size": null}, "ωB97M-V against r²SCAN+rVV10": {"on_each_member's_sign": {"agree": 2, "disagree": 0}, "on_each_pair's_order": {"agree": 0, "disagree": 0, "too_close_to_tell": 1}, "mean_difference": -0.12, "mean_absolute_difference_as_percent_of_the_mean_size": 6.7, "mean_absolute_difference_in_changes_between_members_as_percent_of_their_mean_size": null}}}, {"quantity": "the energy of the fastest reaction's top on the layer with one molecule missing, from the reactants, in eV", "methods_and_checks": ["Plane-wave PAW DFT on slabs in the DFT code. Learned potentials proposed the structures, r²SCAN+rVV10 converged them, and any other method is a single point on those. Energies have no zero-point terms. Each member has the fastest of its searched reactions, by transition-state theory at 250 °C and 10 Pa, so the sort can change along the series. A product can fall back until its by-product leaves, or until a further step uses it up, which is assumed to take a second. An H atom that splits off an arriving molecule on a metal is assumed not to return. The layer is one packing in a small periodic cell, on an ideal slab, and a missing molecule repeats in every cell. A real layer has a range of gaps, and boundaries and dirt, and can spread aside to make room. A co-reactant can also change it, as by hydrolysing a silane's remaining ligands. So these numbers don't say whether a real film grows. No barrier in a layer has been checked against a measurement. Forty cases on layers were searched again, from another seed and with twice the effort. In r²SCAN+rVV10, 76 bound states moved by 0.06 eV on average (5% of the binding), and three were lower by 0.2 to 0.9 eV. 126 reactions' tops moved by 0.15 eV (13% of their mean distance from the gas's level): 12 were lower by 0.2 to 1.3 eV, and 14 higher by 0.2 to 1.0. So the fastest rate at 250 °C moved over a hundredfold on 17 of 75 faces. Both searches share their potentials and their rules for sites, and can miss the same path. These are calculated steps on ideal slabs, and no forecast of whether or where a film grows, even where the methods agree. A rule that we built on such steps called 22 of 50 published cases of selective deposition rightly (44%), where always saying “no selectivity” gets 25."], "members": [{"member": "SiMe₂(NMe₂)₂ [bis(dimethylamino)dimethylsilane]", "note": "O–H* + HfCl₄ → O–HfCl₃* + HCl. Its top is a constrained structure, and no saddle.", "r²SCAN+rVV10": -0.19, "rev-vdW-DF2": -0.06, "optB88-vdW": -0.35, "HSE06-D3(BJ)": -0.34, "ωB97M-V": -0.25}, {"member": "SiMe₃(NMe₂) [(dimethylamino)trimethylsilane]", "note": "O–H* + HfCl₄ → O–HfCl₃* + HCl. Its top is a constrained structure, and no saddle.", "r²SCAN+rVV10": -0.34, "rev-vdW-DF2": -0.19, "optB88-vdW": -0.46, "HSE06-D3(BJ)": -0.46, "ωB97M-V": -0.37}], "agreement": {"margin": 0.1, "all methods": {"on_each_member's_sign": {"agree": 1, "disagree": 0, "too_close_to_tell": 1}, "on_each_pair's_order": {"agree": 1, "disagree": 0}}, "rev-vdW-DF2 against r²SCAN+rVV10": {"on_each_member's_sign": {"agree": 1, "disagree": 0, "too_close_to_tell": 1}, "on_each_pair's_order": {"agree": 1, "disagree": 0}, "mean_difference": 0.14, "mean_absolute_difference_as_percent_of_the_mean_size": 52.8, "mean_absolute_difference_in_changes_between_members_as_percent_of_their_mean_size": 13.3}, "optB88-vdW against r²SCAN+rVV10": {"on_each_member's_sign": {"agree": 2, "disagree": 0}, "on_each_pair's_order": {"agree": 1, "disagree": 0}, "mean_difference": -0.14, "mean_absolute_difference_as_percent_of_the_mean_size": 52.8, "mean_absolute_difference_in_changes_between_members_as_percent_of_their_mean_size": 26.7}, "HSE06-D3(BJ) against r²SCAN+rVV10": {"on_each_member's_sign": {"agree": 2, "disagree": 0}, "on_each_pair's_order": {"agree": 1, "disagree": 0}, "mean_difference": -0.135, "mean_absolute_difference_as_percent_of_the_mean_size": 50.9, "mean_absolute_difference_in_changes_between_members_as_percent_of_their_mean_size": 20.0}, "ωB97M-V against r²SCAN+rVV10": {"on_each_member's_sign": {"agree": 2, "disagree": 0}, "on_each_pair's_order": {"agree": 1, "disagree": 0}, "mean_difference": -0.045, "mean_absolute_difference_as_percent_of_the_mean_size": 17.0, "mean_absolute_difference_in_changes_between_members_as_percent_of_their_mean_size": 20.0}}}]}